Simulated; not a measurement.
{"material": "Fm-3m PrN(100) on Fm-3m GeTe(100)", "family": "junctions of semiconductors and insulators", "design": {"substrate": "GeTe Fm-3m", "film": "PrN", "fit": 1}, "method": "One abrupt interface between two stoichiometric slabs in vacuum, at 0 K, with the film strained to the substrate. Indices are on the axes of each space group's standard setting. Each crystal was relaxed beforehand in r²SCAN+rVV10 in VASP. The learned potential PET-MAD ranked its faces and endings, and with D3 chose the arrangement, and but for magnetic metals and some other magnets set the film's thinning and inner displacements and each slab's far face, which DFT holds as they are. r²SCAN+rVV10 in our DFT code (PAW, 480 eV, dipole correction) relaxed up to 6 Å on each side of the interface, and the same atoms of each slab alone, for up to three pairs of endings. The values are those of the pair with the highest work of separation less the cost of its two cuts, which is the potential's less what the bare slabs gain in DFT. Band edges are those of the unstrained bulk crystals in HSE06, plus any spin–orbit shift from r²SCAN in VASP, lined up by the atoms' potentials in each slab's middle, and followed to the interface along any field there.", "check_against_measurements": {"summary": "The valence offsets were compared with published measurements on 103 pairs, whatever face was measured, and the conduction offsets on 40, many of them derived from measured gaps. They were 0.91 and 0.93 eV off (root mean square). Half of the valence offsets were within 0.38 eV, but 19 missed by over 1 eV, and the worst by 3.9 eV. Sorted afterwards, those with a face that is said to be made neutral by a partly filled plane, or with a warning of a field, did no better than predicting no change, and those with a gap of over 6 eV were about 1.2 eV off. The work and the dipole are unchecked. About a fifth of the library was added after this comparison: most of its magnets, ordered alloys and semimetals, every crystal of over 24 atoms, and those with Pr, Nd or a noble gas.", "properties": {"valence offset": {"bar": "missed, with a mean error in a change of 0.92 eV, against a bar of 0.35 and 1.76 for predicting no change", "least_change_taken_as_resolved": "0.95 eV"}, "conduction offset": {"bar": "missed, with a mean error in a change of 0.70 eV, against a bar of 0.35 and 1.42 for predicting no change", "least_change_taken_as_resolved": "0.95 eV"}}}, "known_limit": "Our DFT code often warns that a k-mesh, which is shifted off Γ, lacks the crystal's symmetry. For 107 bulk crystals with that warning, the HSE06 gaps were within 0.1 eV of VASP's. Its effect on the slabs is untested.", "warnings": ["Spin–orbit coupling may close or invert GeTe's gap, which these edges don't allow for, so they may be out by a few tenths of an eV.", "The 4f electrons of Pr are held in the core, as for a trivalent atom, by pslibrary's PAW files with an added f projector that was set by agreement with VASP.", "In real PrN, 4f levels can lie inside this gap, which may then be narrower, and neither code has them.", "Nothing tests how far the two crystals would react in time, or whether this interface could be grown. Other faces, endings or oxygen contents can give very different values."], "caution": "Some of these results are doubtful; see the notes after them.", "substrate": {"formula": "GeTe", "space_group": "Fm-3m", "lattice_lengths_A": [5.945, 5.945, 5.945], "face": "(100)", "cells_in_the_ending": 1, "outer_planes_before_relaxing": "GeTe, GeTe at 3.0 Å", "on_the_relaxed_bare_face": "each element's outermost atom lies at a depth of 0.0 Å for Te and 0.2 Å for Ge", "hse06_gap_eV": 0.28, "r2scan_rvv10_gap_without_spin_orbit_coupling_eV": 0.12, "spin_orbit_coupling_included": true, "bare_ionisation_energy_eV": 4.28, "bare_electron_affinity_eV": 4.0}, "film": {"formula": "PrN", "space_group": "Fm-3m", "lattice_lengths_A": [5.202, 5.202, 5.202], "face": "(100)", "cells_in_the_ending": 1, "outer_planes_before_relaxing": "PrN, PrN at 2.6 Å", "on_the_relaxed_bare_face": "each element's outermost atom lies at a depth of 0.0 Å for Pr and 0.1 Å for N", "note": "The lattice lengths are the unstrained crystal's, and the bare levels the strained film's.", "hse06_gap_eV": 0.42, "r2scan_rvv10_gap_without_spin_orbit_coupling_eV": 0.06, "spin_orbit_coupling_included": true, "bare_ionisation_energy_eV": 3.81, "bare_electron_affinity_eV": 3.39}, "fit": "5 cells of PrN(100) on 4 of GeTe(100), with [031] along [011], in 70.7 Å² and 154 atoms; the film is strained by +2.2% and +2.2% in the plane and −1.1% along its normal", "values": {"valence_offset_eV": -0.96, "conduction_offset_eV": -0.82, "work_of_separation_J_per_m2": 0.92, "shortest_distance_across_A": 1.86, "interface_dipole_eV": -1.43, "alignment": "a broken gap (type III), with the lower conduction edge in PrN and the higher valence edge in GeTe"}, "standard_errors": {"valence_offset_eV": 0.2, "conduction_offset_eV": 0.2, "interface_dipole_eV": 0.2}, "definitions": {"valence_offset_eV": "The film's valence edge less the substrate's.", "conduction_offset_eV": "The film's conduction edge less the substrate's.", "work_of_separation_J_per_m2": "The energy to part the interface into two relaxed slabs, with the film still strained.", "shortest_distance_across_A": "The shortest distance between an atom of the substrate and one of the film.", "interface_dipole_eV": "How far joining raises the film's levels against the substrate's, from where a common vacuum level puts them.", "standard_errors": "Rough allowances for tied endings, a field in a slab, charge in r²SCAN's bands or a semimetal's gap on the k-mesh. They aren't statistical, and leave out the method's own error."}, "search": ["the learned potential PET-MAD, with D3's dispersion, relaxed 32 placings, and has a work of separation of 1.04 J/m² for this one", "GeTe ends, before relaxing and in one cell of its face, in GeTe, GeTe at 3.0 Å", "PrN ends, before relaxing and in one cell of its face, in PrN, PrN at 2.6 Å", "the potential has no spin, and was given La in place of Pr"], "other_endings": [], "bonding": "shortest distance across 1.86 Å (N–Ge, the film's atom first); contacts within 1.17 times their covalent radii and 0.7 Å of both atoms' shortest: N–Ge 1.4 per nm² at 1.86 Å, Pr–Te 7.1 per nm² at 3.30–3.96 Å, Pr–Ge 7.1 per nm² at 3.31–3.75 Å", "structure": {"cell_A": [[8.407, 0.0, 0.0], [0.0, 8.407, 0.0], [0.0, 0.0, 57.6]], "symbols": "Ge Te Ge Te Ge Te Ge Te Ge Te Ge Te Ge Te Ge Te Ge Te Ge Te Ge Te Ge Te Ge Te Ge Te Ge Te Ge Te Ge Te Ge Te Ge Te Ge Te Ge Te Ge Te Ge Te Ge Te Ge Te Ge Te Ge Te Ge Te Ge Te Ge Te Ge Te Ge Te Pr N Pr N Pr N Pr N Pr N Pr N Pr N Pr N Pr N Pr N Pr N Pr N Pr N Pr N Pr N Pr N Pr N Pr N Pr N Pr N Pr N Pr N Pr N Pr N Pr N Pr N Pr N Pr N Pr N Pr N Pr N Pr N Pr N Pr N Pr N Pr N Pr N Pr N Pr N Pr N Pr N Pr N Pr N Pr N Pr N", "substrate_atoms": 64, "positions_from_the_learned_potential_A": [[2.1, 2.27, 6.74], [0.0, 8.29, 6.57], [8.4, 0.09, 9.4], [2.1, 2.0, 9.52], [2.1, 2.1, 12.55], [0.0, 0.0, 12.55], [0.0, 0.0, 15.52], [2.1, 2.1, 15.52], [2.1, 2.1, 18.49], [0.0, 0.0, 18.49], [0.0, 0.0, 21.46], [2.1, 2.1, 21.46], [2.14, 2.16, 24.44], [0.01, 8.34, 24.52], [0.09, 0.17, 27.29], [2.1, 2.07, 27.34], [2.1, 6.47, 6.74], [0.0, 4.08, 6.57], [8.4, 4.3, 9.4], [2.1, 6.2, 9.52], [2.1, 6.31, 12.55], [0.0, 4.2, 12.55], [0.0, 4.2, 15.52], [2.1, 6.31, 15.52], [2.1, 6.31, 18.49], [0.0, 4.2, 18.49], [0.0, 4.2, 21.46], [2.1, 6.31, 21.46], [2.14, 6.43, 24.46], [8.4, 4.09, 24.52], [8.39, 4.24, 27.22], [2.07, 6.2, 27.36], [6.31, 2.27, 6.74], [4.2, 8.29, 6.57], [4.2, 0.09, 9.4], [6.31, 2.0, 9.52], [6.31, 2.1, 12.55], [4.2, 0.0, 12.55], [4.2, 0.0, 15.52], [6.31, 2.1, 15.52], [6.31, 2.1, 18.49], [4.2, 0.0, 18.49], [4.2, 0.0, 21.46], [6.31, 2.1, 21.46], [6.24, 2.14, 24.52], [4.2, 8.33, 24.4], [4.21, 0.32, 28.43], [6.34, 2.0, 27.38], [6.31, 6.47, 6.74], [4.2, 4.08, 6.57], [4.2, 4.3, 9.4], [6.31, 6.2, 9.52], [6.31, 6.31, 12.55], [4.2, 4.2, 12.55], [4.2, 4.2, 15.52], [6.31, 6.31, 15.52], [6.31, 6.31, 18.49], [4.2, 4.2, 18.49], [4.2, 4.2, 21.46], [6.31, 6.31, 21.46], [6.28, 6.46, 24.54], [4.21, 4.13, 24.54], [4.17, 4.41, 27.32], [6.32, 6.23, 27.37], [1.76, 1.33, 51.03], [0.93, 7.21, 50.94], [0.93, 7.21, 48.52], [1.76, 1.33, 48.6], [0.08, 4.69, 45.92], [0.92, 7.21, 45.92], [0.92, 7.21, 43.35], [3.44, 6.37, 43.35], [1.76, 1.33, 40.77], [0.92, 7.21, 40.77], [0.92, 7.21, 38.2], [6.81, 8.06, 38.2], [1.76, 1.33, 35.63], [0.92, 7.21, 35.63], [0.95, 7.19, 33.05], [1.82, 1.32, 32.99], [1.63, 1.33, 30.51], [0.79, 7.3, 30.66], [3.45, 6.37, 51.03], [2.61, 3.84, 50.94], [2.61, 3.85, 48.52], [3.44, 6.37, 48.6], [1.76, 1.33, 45.92], [2.6, 3.85, 45.92], [2.6, 3.85, 43.35], [5.13, 3.01, 43.35], [3.44, 6.37, 40.77], [2.6, 3.85, 40.77], [2.6, 3.85, 38.2], [0.08, 4.69, 38.2], [3.44, 6.37, 35.63], [2.6, 3.85, 35.63], [2.61, 3.81, 33.05], [3.45, 6.43, 32.98], [3.46, 6.22, 30.47], [2.59, 3.98, 30.66], [6.81, 8.05, 51.03], [5.97, 5.53, 50.94], [5.97, 5.53, 48.52], [6.8, 8.06, 48.6], [5.13, 3.01, 45.92], [5.97, 5.53, 45.92], [5.97, 5.53, 43.35], [0.08, 4.69, 43.35], [6.81, 8.06, 40.77], [5.97, 5.53, 40.77], [5.97, 5.53, 38.2], [3.44, 6.37, 38.2], [6.81, 8.06, 35.63], [5.97, 5.53, 35.63], [5.98, 5.57, 33.04], [6.75, 8.07, 32.94], [6.93, 8.03, 30.41], [5.88, 5.44, 30.67], [0.08, 4.69, 51.03], [7.65, 2.16, 50.94], [7.65, 2.17, 48.52], [0.08, 4.69, 48.6], [6.81, 8.06, 45.92], [7.65, 2.17, 45.92], [7.65, 2.17, 43.35], [1.76, 1.33, 43.35], [0.08, 4.69, 40.77], [7.65, 2.17, 40.77], [7.65, 2.17, 38.2], [5.13, 3.01, 38.2], [0.08, 4.69, 35.63], [7.65, 2.17, 35.63], [7.6, 2.18, 33.04], [0.09, 4.7, 32.98], [0.13, 4.69, 30.45], [7.74, 2.18, 30.66], [5.13, 3.01, 51.03], [4.29, 0.48, 50.94], [4.29, 0.49, 48.52], [5.12, 3.01, 48.6], [3.44, 6.37, 45.92], [4.28, 0.49, 45.92], [4.28, 0.49, 43.35], [6.81, 8.06, 43.35], [5.13, 3.01, 40.77], [4.28, 0.49, 40.77], [4.28, 0.49, 38.2], [1.76, 1.33, 38.2], [5.13, 3.01, 35.63], [4.28, 0.49, 35.63], [4.29, 0.48, 33.0], [5.12, 2.96, 32.96], [5.17, 3.11, 30.42], [4.26, 0.57, 30.26]], "relaxed_positions_A": [[2.1, 2.27, 6.74], [0.0, 8.29, 6.57], [8.4, 0.09, 9.4], [2.1, 2.0, 9.52], [2.1, 2.1, 12.55], [0.0, 0.0, 12.55], [0.0, 0.0, 15.52], [2.1, 2.1, 15.52], [2.1, 2.1, 18.49], [0.0, 0.0, 18.49], [0.0, 0.0, 21.46], [2.1, 2.1, 21.46], [2.16, 2.19, 24.46], [0.02, 8.41, 24.51], [0.09, 0.22, 27.27], [2.12, 2.13, 27.34], [2.1, 6.47, 6.74], [0.0, 4.08, 6.57], [8.4, 4.3, 9.4], [2.1, 6.2, 9.52], [2.1, 6.31, 12.55], [0.0, 4.2, 12.55], [0.0, 4.2, 15.52], [2.1, 6.31, 15.52], [2.1, 6.31, 18.49], [0.0, 4.2, 18.49], [0.0, 4.2, 21.46], [2.1, 6.31, 21.46], [2.14, 6.46, 24.48], [8.4, 4.16, 24.46], [8.4, 4.31, 27.19], [2.08, 6.29, 27.36], [6.31, 2.27, 6.74], [4.2, 8.29, 6.57], [4.2, 0.09, 9.4], [6.31, 2.0, 9.52], [6.31, 2.1, 12.55], [4.2, 0.0, 12.55], [4.2, 0.0, 15.52], [6.31, 2.1, 15.52], [6.31, 2.1, 18.49], [4.2, 0.0, 18.49], [4.2, 0.0, 21.46], [6.31, 2.1, 21.46], [6.24, 2.18, 24.53], [4.21, 8.39, 24.37], [4.21, 0.3, 28.45], [6.33, 2.08, 27.39], [6.31, 6.47, 6.74], [4.2, 4.08, 6.57], [4.2, 4.3, 9.4], [6.31, 6.2, 9.52], [6.31, 6.31, 12.55], [4.2, 4.2, 12.55], [4.2, 4.2, 15.52], [6.31, 6.31, 15.52], [6.31, 6.31, 18.49], [4.2, 4.2, 18.49], [4.2, 4.2, 21.46], [6.31, 6.31, 21.46], [6.3, 6.49, 24.55], [4.21, 4.2, 24.52], [4.19, 4.46, 27.27], [6.32, 6.31, 27.36], [1.76, 1.31, 51.0], [0.92, 7.18, 50.91], [0.92, 7.19, 48.49], [1.76, 1.31, 48.57], [0.08, 4.67, 45.89], [0.92, 7.19, 45.89], [0.92, 7.19, 43.32], [3.44, 6.35, 43.32], [1.76, 1.31, 40.75], [0.92, 7.19, 40.75], [0.92, 7.19, 38.17], [6.8, 8.03, 38.17], [1.76, 1.31, 35.6], [0.92, 7.19, 35.6], [0.96, 7.17, 33.02], [1.82, 1.31, 32.99], [1.64, 1.32, 30.5], [0.78, 7.29, 30.65], [3.44, 6.35, 51.0], [2.6, 3.82, 50.91], [2.6, 3.83, 48.49], [3.44, 6.35, 48.57], [1.76, 1.31, 45.89], [2.6, 3.83, 45.89], [2.6, 3.83, 43.32], [5.12, 2.99, 43.32], [3.44, 6.35, 40.75], [2.6, 3.83, 40.75], [2.6, 3.83, 38.17], [0.08, 4.67, 38.17], [3.44, 6.35, 35.6], [2.6, 3.83, 35.6], [2.6, 3.78, 33.03], [3.44, 6.39, 32.97], [3.47, 6.19, 30.47], [2.58, 3.94, 30.65], [6.8, 8.03, 51.0], [5.97, 5.5, 50.91], [5.97, 5.51, 48.49], [6.8, 8.03, 48.57], [5.12, 2.99, 45.89], [5.96, 5.51, 45.89], [5.96, 5.51, 43.32], [0.08, 4.67, 43.32], [6.8, 8.03, 40.75], [5.96, 5.51, 40.75], [5.96, 5.51, 38.17], [3.44, 6.35, 38.17], [6.8, 8.03, 35.6], [5.96, 5.51, 35.6], [5.99, 5.55, 33.02], [6.75, 8.04, 32.95], [6.93, 8.02, 30.43], [5.85, 5.41, 30.65], [0.08, 4.67, 51.0], [7.65, 2.14, 50.91], [7.65, 2.15, 48.49], [0.07, 4.67, 48.57], [6.8, 8.03, 45.89], [7.64, 2.15, 45.89], [7.64, 2.15, 43.32], [1.76, 1.31, 43.32], [0.08, 4.67, 40.75], [7.64, 2.15, 40.75], [7.64, 2.15, 38.17], [5.12, 2.99, 38.17], [0.08, 4.67, 35.6], [7.64, 2.15, 35.6], [7.59, 2.15, 33.03], [0.08, 4.68, 32.97], [0.12, 4.66, 30.48], [7.72, 2.16, 30.66], [5.12, 2.99, 51.0], [4.29, 0.46, 50.91], [4.29, 0.47, 48.49], [5.12, 2.99, 48.57], [3.44, 6.35, 45.89], [4.28, 0.47, 45.89], [4.28, 0.47, 43.32], [6.8, 8.03, 43.32], [5.12, 2.99, 40.75], [4.28, 0.47, 40.75], [4.28, 0.47, 38.17], [1.76, 1.31, 38.17], [5.12, 2.99, 35.6], [4.28, 0.47, 35.6], [4.28, 0.46, 32.99], [5.12, 2.93, 32.97], [5.17, 3.08, 30.44], [4.23, 0.52, 30.3]], "largest_force_eV_per_A": 0.042}, "notes_on_the_results": {"warnings": ["r²SCAN all but closes PrN's gap, so its edges are less sure.", "In r²SCAN's narrower gaps the two crystals' bands overlap, so charge that passes between them may make the offsets too small."]}, "run_times": ["structure search with the learned potential PET-MAD and D3 (154 atoms): 167 s on 16 vCPUs (Intel Xeon).", "r²SCAN+rVV10 potentials and edges of a bulk crystal in our DFT code, 2 runs (2 atoms): 3 to 4 s each on 16 vCPUs (AMD EPYC).", "HSE06 band edges of a bulk crystal in our DFT code (2 atoms): 5 s on 16 vCPUs (AMD EPYC).", "HSE06 band edges of a bulk crystal in our DFT code (2 atoms): 28 s on 16 vCPUs (AMD EPYC).", "r²SCAN+rVV10 relaxation of a slab in our DFT code, 3 runs (64 to 154 atoms): 52 to 333 s each on 16 vCPUs (AMD EPYC).", "r²SCAN+rVV10 single point of a slab in our DFT code (154 atoms): 337 s on 60 vCPUs (Intel Xeon).", "r²SCAN+rVV10 single point of a slab in our DFT code, 2 runs (64 to 90 atoms): 44 to 189 s each on 16 vCPUs (AMD EPYC)."]}